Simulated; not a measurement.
{"formula": "La2SiO4Te", "space_group": "Pbcm", "property": "elastic stiffness", "method": {"name": "r²SCAN, from the stresses under strains of about 1% with the atoms relaxed, at 0 K", "program": "dft", "known_error": "In our tests of r²SCAN on semiconductors and insulators without moments, the bulk modulus was typically 6% from the measured one (167 crystals), and the shear modulus 4%, mostly too high (57)."}, "notes": ["The constants are the independent ones, in Voigt's notation, with x along a and y in the plane of a and b.", "The first three moduli are a polycrystal's, as Hill's means of Reuss's and Voigt's bounds, and they give the sound speeds and the Debye temperature. The hydrostatic bulk modulus is a single crystal's, in the limit of zero pressure. The minimum conductivity is Cahill's estimate of what vibrations alone would carry in the same solid fully disordered, at high temperature, and isn't the crystal's.", "An elastically stable crystal can still have unstable vibrations.", "The values leave out spin–orbit coupling.", "The remaining notes are on the crystal's structure and ground state.", "The gap in r²SCAN is typically 20 to 30% too narrow, by our tests."], "values": {"bulk_modulus_GPa": 108, "shear_modulus_GPa": 47.9, "young_modulus_GPa": 125, "poisson_ratio": 0.31, "elastically_stable": true, "elastic_constants_GPa": {"C11": 209, "C12": 86.8, "C13": 64.8, "C22": 153, "C23": 71.6, "C33": 174, "C44": 50.4, "C55": 45.7, "C66": 42.5}, "density_g_per_cm3": 6.12, "hydrostatic_bulk_modulus_GPa": 108, "bulk_modulus_bounds_GPa": [108, 109], "shear_modulus_bounds_GPa": [47.2, 48.6], "universal_anisotropy_index": 0.16, "bulk_over_shear_modulus": 2.26, "young_moduli_along_x_y_z_GPa": [156, 104, 137], "linear_compressibilities_along_x_y_z_per_TPa": [2.19, 3.72, 3.4], "longitudinal_sound_speed_km_per_s": 5.3, "transverse_sound_speed_km_per_s": 2.8, "mean_sound_speed_km_per_s": 3.13, "debye_temperature_K": 363, "minimum_lattice_thermal_conductivity_W_per_m_K": 0.92}, "structure": {"cell": {"a": 6.433, "b": 7.373, "c": 11.386}, "sites": [["La", "4c", 0.1114, 0.25, 0], ["La", "4d", 0.3895, 0.5423, 0.25], ["Si", "4c", 0.6131, 0.25, 0], ["O", "8e", 0.2351, 0.5814, 0.0358], ["O", "8e", 0.4547, 0.2273, 0.613], ["Te", "4d", 0.0986, 0.932, 0.25]], "relaxed_in": "r²SCAN", "starting_structure": "a guess, made by putting other elements into another crystal's structure, and relaxing or resizing it with learned potentials"}, "ground_state": {"method": "r²SCAN", "program": "dft", "energy_above_hull_meV_per_atom": 0, "magnetic_order": "none"}, "run_times": {"this_property": ["r²SCAN relaxation in a fixed cell for the elastic constants, 7 runs (32 atoms, 36 k-points): from 16 s to 66 s (both of those: 5 steps) on 16 vCPUs, summing to 3.7 min."]}}